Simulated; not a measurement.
{"formula": "Y4In3Ga", "space_group": "Pmm2", "property": "a calculation that gave no result", "of": {"calculation": "magnetocrystalline anisotropy", "settings": {"functional": "r2SCAN", "self-consistent": false}}, "method": {"name": "magnetocrystalline anisotropy, for the crystal as relaxed in r²SCAN", "program": "dft"}, "caution": "The crystal's structure or ground state is in some doubt; see the notes after the results.", "structure": {"cell": {"a": 4.286, "b": 4.492, "c": 11.31}, "sites": [["Y", "1a", 0, 0, 0], ["Y", "1b", 0, 0.5, 0.4952], ["Y", "1c", 0.5, 0, 0.2675], ["Y", "1d", 0.5, 0.5, 0.7823], ["In", "1a", 0, 0, 0.7201], ["In", "1b", 0, 0.5, 0.2106], ["In", "1c", 0.5, 0, 0.5511], ["Ga", "1d", 0.5, 0.5, 0.0536]], "relaxed_in": "r²SCAN", "starting_structure": "a guess, made by putting other elements into another crystal's structure, and relaxing or resizing it with learned potentials"}, "ground_state": {"method": "r²SCAN", "program": "dft", "energy_above_hull_meV_per_atom": 17, "magnetic_order": "ferromagnetic"}, "notes_on_the_results": {"notes": ["The anisotropy is not settled, since the spins' response to spin–orbit coupling could not be solved.", "The remaining notes are on the crystal's structure and ground state.", "Learned potentials relaxed some other structures of this formula and put them higher, and DFT didn't calculate them, so one may still be lower.", "DFT often gives a metal weak moments that the real one lacks, so this one's may not be real."]}, "run_times": {"this_calculation": ["r²SCAN single point with force-theorem magnetic anisotropy, stopped by an error (8 atoms, 216 k-points, spin-polarised): 2.0 min on 16 vCPUs (Intel Xeon)."]}}